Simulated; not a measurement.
{"material": "Fm-3m PbS(100) on F-43m AlSb(110)", "family": "junctions of semiconductors and insulators", "design": {"substrate": "AlSb", "film": "PbS", "fit": 1}, "method": "One abrupt interface between two stoichiometric slabs in vacuum, at 0 K, with the film strained to the substrate. Indices are on the axes of each space group's standard setting. Each crystal was relaxed beforehand in r²SCAN+rVV10 in VASP. The learned potential PET-MAD ranked its faces and endings, and with D3 chose the arrangement, and but for magnetic metals and some other magnets set the film's thinning and inner displacements and each slab's far face, which DFT holds as they are. r²SCAN+rVV10 in our DFT code (PAW, 480 eV, dipole correction) relaxed up to 6 Å on each side of the interface, and the same atoms of each slab alone, for up to three pairs of endings. The values are those of the pair with the highest work of separation less the cost of its two cuts, which is the potential's less what the bare slabs gain in DFT. Band edges are those of the unstrained bulk crystals in HSE06, plus any spin–orbit shift, lined up by the atoms' potentials in each slab's middle, and followed to the interface along any field there. The spin–orbit shifts of PbS are HSE06's own, on that build. They're how far the whole zone's edges move, against the mean potential, when the coupling is turned on. The spin–orbit shifts of AlSb are from r²SCAN in VASP.", "check_against_measurements": {"summary": "The valence offsets were compared with published measurements on 103 pairs, whatever face was measured, and the conduction offsets on 40, many of them derived from measured gaps. They were 0.91 and 0.93 eV off (root mean square). Half of the valence offsets were within 0.38 eV, but 19 missed by over 1 eV, and the worst by 3.9 eV. Sorted afterwards, those with a face that is said to be made neutral by a partly filled plane, or with a warning of a field, did no better than predicting no change, and those with a gap of over 6 eV were about 1.2 eV off. The work and the dipole are unchecked. About a fifth of the library was added after this comparison: most of its magnets, ordered alloys and semimetals, every crystal of over 24 atoms, and those with Pr, Nd or a noble gas.", "properties": {"valence offset": {"bar": "missed, with a mean error in a change of 0.92 eV, against a bar of 0.35 and 1.76 for predicting no change", "least_change_taken_as_resolved": "0.95 eV"}, "conduction offset": {"bar": "missed, with a mean error in a change of 0.70 eV, against a bar of 0.35 and 1.42 for predicting no change", "least_change_taken_as_resolved": "0.95 eV"}}}, "known_limit": "Our DFT code often warns that a k-mesh, which is shifted off Γ, lacks the crystal's symmetry. For 107 bulk crystals with that warning, the HSE06 gaps were within 0.1 eV of VASP's. Its effect on the slabs is untested.", "warnings": ["Nothing tests how far the two crystals would react in time, or whether this interface could be grown. Other faces, endings or oxygen contents can give very different values."], "caution": "Some of these results are doubtful; see the notes after them.", "substrate": {"formula": "AlSb", "space_group": "F-43m", "lattice_lengths_A": [6.165, 6.165, 6.165], "face": "(110)", "cells_in_the_ending": 1, "outer_planes_before_relaxing": "AlSb, AlSb at 2.2 Å", "on_the_relaxed_bare_face": "each element's outermost atom lies at a depth of 0.0 Å for Sb and 0.8 Å for Al", "hse06_gap_eV": 1.55, "r2scan_rvv10_gap_without_spin_orbit_coupling_eV": 1.45, "spin_orbit_coupling_included": true, "bare_ionisation_energy_eV": 5.07, "bare_electron_affinity_eV": 3.52}, "film": {"formula": "PbS", "space_group": "Fm-3m", "lattice_lengths_A": [5.944, 5.944, 5.944], "face": "(100)", "cells_in_the_ending": 1, "outer_planes_before_relaxing": "PbS, PbS at 3.0 Å", "on_the_relaxed_bare_face": "each element's outermost atom lies at a depth of 0.0 Å for Pb and 0.0 Å for S", "note": "The lattice lengths are the unstrained crystal's, and the bare levels the strained film's.", "hse06_gap_eV": 0.3, "r2scan_rvv10_gap_without_spin_orbit_coupling_eV": 0.59, "spin_orbit_coupling_included": true, "bare_ionisation_energy_eV": 4.44, "bare_electron_affinity_eV": 4.14}, "fit": "3 cells of PbS(100) on 2 of AlSb(110), with [011] along [1-10], in 53.8 Å² and 92 atoms; the film is strained by +3.7% and −2.2% in the plane and +0.0% along its normal", "values": {"valence_offset_eV": null, "conduction_offset_eV": null, "work_of_separation_J_per_m2": 0.71, "shortest_distance_across_A": 2.32, "interface_dipole_eV": null, "alignment": null}, "standard_errors": {}, "definitions": {"valence_offset_eV": "The film's valence edge less the substrate's.", "conduction_offset_eV": "The film's conduction edge less the substrate's.", "work_of_separation_J_per_m2": "The energy to part the interface into two relaxed slabs, with the film still strained.", "shortest_distance_across_A": "The shortest distance between an atom of the substrate and one of the film.", "interface_dipole_eV": "How far joining raises the film's levels against the substrate's, from where a common vacuum level puts them."}, "search": ["the learned potential PET-MAD, with D3's dispersion, relaxed 32 placings, and has a work of separation of 0.71 J/m² for this one", "AlSb ends, before relaxing and in one cell of its face, in AlSb, AlSb at 2.2 Å", "PbS ends, before relaxing and in one cell of its face, in PbS, PbS at 3.0 Å"], "other_endings": [], "bonding": "shortest distance across 2.32 Å (S–Al, the film's atom first); contacts within 1.17 times their covalent radii and 0.7 Å of both atoms' shortest: S–Al 3.7 per nm² at 2.32 Å, Pb–Sb 3.7 per nm² at 2.93–3.01 Å", "structure": {"cell_A": [[4.359, 0.0, 0.0], [0.0, 12.33, 0.0], [0.0, 0.0, 60.48]], "symbols": "Al Sb Al Sb Al Sb Al Sb Al Sb Al Sb Al Sb Al Sb Al Sb Al Sb Al Sb Al Sb Al Sb Al Sb Al Sb Al Sb Al Sb Al Sb Al Sb Al Sb Al Sb Al Sb Pb S Pb S Pb S Pb S Pb S Pb S Pb S Pb S Pb S Pb S Pb S Pb S Pb S Pb S Pb S Pb S Pb S Pb S Pb S Pb S Pb S Pb S Pb S Pb S", "substrate_atoms": 44, "positions_from_the_learned_potential_A": [[4.35, 0.49, 8.21], [2.18, 1.73, 7.4], [2.18, 3.06, 9.73], [0.0, 4.61, 9.87], [4.36, 0.02, 12.03], [2.18, 1.57, 11.98], [2.18, 3.08, 14.18], [0.0, 4.62, 14.18], [0.0, 0.0, 16.36], [2.18, 1.54, 16.36], [2.18, 3.08, 18.54], [0.0, 4.62, 18.54], [0.0, 0.0, 20.72], [2.18, 1.54, 20.72], [2.18, 3.08, 22.9], [0.0, 4.62, 22.9], [0.0, 0.1, 25.02], [2.18, 1.64, 25.12], [2.18, 3.08, 27.4], [0.0, 4.63, 27.53], [0.01, 12.12, 29.31], [2.19, 1.31, 29.35], [4.35, 6.65, 8.21], [2.18, 7.9, 7.4], [2.18, 9.22, 9.73], [0.0, 10.77, 9.87], [4.36, 6.19, 12.03], [2.18, 7.74, 11.98], [2.18, 9.25, 14.18], [0.0, 10.79, 14.18], [0.0, 6.17, 16.36], [2.18, 7.71, 16.36], [2.18, 9.25, 18.54], [0.0, 10.79, 18.54], [0.0, 6.17, 20.72], [2.18, 7.71, 20.72], [2.18, 9.25, 22.9], [0.0, 10.79, 22.9], [0.01, 6.05, 25.18], [2.19, 7.57, 24.97], [2.18, 9.3, 26.94], [0.0, 10.76, 27.06], [0.01, 6.5, 29.55], [2.19, 7.87, 29.11], [0.01, 2.69, 53.08], [2.2, 4.75, 53.04], [2.2, 4.74, 50.27], [0.03, 2.69, 50.31], [0.02, 2.69, 47.17], [2.2, 4.74, 47.17], [2.2, 4.74, 44.2], [0.02, 2.69, 44.2], [0.02, 2.69, 41.23], [2.2, 4.74, 41.23], [2.2, 4.74, 38.25], [0.02, 2.69, 38.25], [0.01, 2.67, 35.29], [2.24, 4.8, 35.09], [2.21, 4.55, 32.29], [0.02, 2.5, 32.55], [0.01, 10.91, 53.08], [2.2, 0.64, 53.04], [2.2, 0.63, 50.27], [0.03, 10.91, 50.31], [0.02, 10.91, 47.17], [2.2, 0.63, 47.17], [2.2, 0.63, 44.2], [0.02, 10.91, 44.2], [0.02, 10.91, 41.23], [2.2, 0.63, 41.23], [2.2, 0.63, 38.25], [0.02, 10.91, 38.25], [4.34, 10.9, 35.43], [2.24, 0.61, 35.4], [2.2, 0.73, 32.31], [0.01, 10.89, 31.29], [0.01, 6.8, 53.08], [2.2, 8.86, 53.04], [2.2, 8.85, 50.27], [0.03, 6.8, 50.31], [0.02, 6.8, 47.17], [2.2, 8.85, 47.17], [2.2, 8.85, 44.2], [0.02, 6.8, 44.2], [0.02, 6.8, 41.23], [2.2, 8.85, 41.23], [2.2, 8.85, 38.25], [0.02, 6.8, 38.25], [4.35, 6.87, 35.32], [2.23, 8.87, 35.39], [2.19, 9.1, 31.79], [0.02, 6.4, 31.86]], "relaxed_positions_A": [[4.35, 0.49, 8.21], [2.18, 1.73, 7.4], [2.18, 3.06, 9.73], [0.0, 4.61, 9.87], [4.36, 0.02, 12.03], [2.18, 1.57, 11.98], [2.18, 3.08, 14.18], [0.0, 4.62, 14.18], [0.0, 0.0, 16.36], [2.18, 1.54, 16.36], [2.18, 3.08, 18.54], [0.0, 4.62, 18.54], [0.0, 0.0, 20.72], [2.18, 1.54, 20.72], [2.18, 3.08, 22.9], [0.0, 4.62, 22.9], [0.0, 0.09, 25.03], [2.18, 1.63, 25.12], [2.19, 3.08, 27.39], [0.01, 4.64, 27.53], [0.01, 12.14, 29.32], [2.19, 1.35, 29.4], [4.35, 6.65, 8.21], [2.18, 7.9, 7.4], [2.18, 9.22, 9.73], [0.0, 10.77, 9.87], [4.36, 6.19, 12.03], [2.18, 7.74, 11.98], [2.18, 9.25, 14.18], [0.0, 10.79, 14.18], [0.0, 6.17, 16.36], [2.18, 7.71, 16.36], [2.18, 9.25, 18.54], [0.0, 10.79, 18.54], [0.0, 6.17, 20.72], [2.18, 7.71, 20.72], [2.18, 9.25, 22.9], [0.0, 10.79, 22.9], [0.0, 6.06, 25.18], [2.18, 7.58, 24.98], [2.19, 9.29, 26.96], [0.01, 10.76, 27.07], [0.01, 6.48, 29.57], [2.19, 7.88, 29.15], [0.02, 2.69, 53.07], [2.2, 4.75, 53.03], [2.2, 4.75, 50.26], [0.03, 2.69, 50.3], [0.02, 2.69, 47.16], [2.2, 4.74, 47.16], [2.2, 4.74, 44.18], [0.02, 2.69, 44.18], [0.02, 2.69, 41.21], [2.2, 4.74, 41.21], [2.2, 4.74, 38.24], [0.02, 2.69, 38.24], [0.0, 2.68, 35.27], [2.24, 4.79, 35.08], [2.21, 4.52, 32.24], [0.02, 2.48, 32.55], [0.02, 10.91, 53.07], [2.2, 0.64, 53.03], [2.2, 0.64, 50.26], [0.03, 10.91, 50.3], [0.02, 10.91, 47.16], [2.2, 0.63, 47.16], [2.2, 0.63, 44.18], [0.02, 10.91, 44.18], [0.02, 10.91, 41.21], [2.2, 0.63, 41.21], [2.2, 0.63, 38.24], [0.02, 10.91, 38.24], [4.32, 10.91, 35.41], [2.25, 0.61, 35.43], [2.19, 0.68, 32.33], [0.01, 10.9, 31.28], [0.02, 6.8, 53.07], [2.2, 8.86, 53.03], [2.2, 8.86, 50.26], [0.03, 6.8, 50.3], [0.02, 6.8, 47.16], [2.2, 8.86, 47.16], [2.2, 8.86, 44.18], [0.02, 6.8, 44.18], [0.02, 6.8, 41.21], [2.2, 8.86, 41.21], [2.2, 8.86, 38.24], [0.02, 6.8, 38.24], [4.33, 6.85, 35.29], [2.25, 8.86, 35.41], [2.18, 9.1, 31.82], [0.02, 6.42, 31.89]], "largest_force_eV_per_A": 0.055}, "notes_on_the_results": {"warnings": ["Spin–orbit coupling may close or invert PbS's gap, so its edges may be out by a few tenths of an eV.", "The comparison with measurements had no search of the whole zone, and took every spin–orbit shift from r²SCAN, so it doesn't test how the edges of PbS are found here."], "why_null": "Values of valence_offset_eV, conduction_offset_eV, interface_dipole_eV and alignment that aren't known to be sound are left out."}, "run_times": ["structure search with the learned potential PET-MAD and D3 (92 atoms): 169 s on 16 vCPUs (Intel Xeon).", "r²SCAN+rVV10 potentials and edges of a bulk crystal in our DFT code, 2 runs (2 atoms): 5 to 8 s each on 16 vCPUs (AMD EPYC).", "HSE06 band edges of a bulk crystal in our DFT code, 2 runs (2 atoms): 8 to 15 s each on 16 vCPUs (AMD EPYC).", "r²SCAN+rVV10 relaxation of a slab in our DFT code, 3 runs (44 to 92 atoms): 31 to 162 s each on 16 vCPUs (AMD EPYC, Intel Xeon).", "r²SCAN+rVV10 single point of a slab in our DFT code, 3 runs (44 to 92 atoms): 23 to 122 s each on 16 vCPUs (AMD EPYC, Intel Xeon).", "HSE06 band edges of AlSb, at listed points and over the zone, in our DFT code (2 atoms): 10 s on 16 vCPUs (AMD EPYC).", "HSE06 band edges of PbS, at listed points and over the zone, in our DFT code (2 atoms): 9 s on 16 vCPUs (AMD EPYC).", "HSE06 band edges of PbS over the zone, without and with spin–orbit coupling, each started from r²SCAN, in our DFT code (2 atoms): 54 s on 16 vCPUs (Intel Xeon)."]}